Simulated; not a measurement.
{"formula": "CaS2O7", "space_group": "P-1", "property": "Bader charges", "method": {"name": "r²SCAN, with Bader's analysis of the density", "program": "our DFT code", "known_error": "In our tests on over 100 crystals, our DFT code's and VASP's mean charges of an element differed by 0.01 e in the median, and by about 0.3 e at most, in perchlorates, where our DFT code's match a calculation with all the electrons."}, "notes": ["Sites are numbered by element in the order of the structure's list, and are given only where an element's atoms differ by 0.05 e or more.", "A Bader charge is not an oxidation state: in a salt it's usually smaller, and in an alloy it also counts how the atoms share the space.", "Our own script averages the atoms' charges, and gives any maximum of the density on a bond between two like atoms of a non-metal or metalloid to those atoms.", "The remaining notes are on the crystal's structure and ground state.", "The gap in r²SCAN is typically 20 to 30% too narrow, by our tests."], "structure": {"cell": {"a": 5.326, "b": 7.435, "c": 9.003, "alpha": 92.86, "beta": 96.16, "gamma": 107.71}, "sites": [["Ca", "1a", 0, 0, 0], ["Ca", "1h", 0.5, 0.5, 0.5], ["S", "2i", 0.0013, 0.3589, 0.7358], ["S", "2i", 0.3476, 0.7396, 0.8136], ["O", "2i", 0.0806, 0.7938, 0.1697], ["O", "2i", 0.1459, 0.8323, 0.8194], ["O", "2i", 0.1517, 0.3217, 0.6198], ["O", "2i", 0.2071, 0.5634, 0.3162], ["O", "2i", 0.2116, 0.5225, 0.8563], ["O", "2i", 0.4251, 0.7237, 0.6654], ["O", "2i", 0.4338, 0.194, 0.0669]], "relaxed_in": "r²SCAN", "starting_structure": "a guess, made by putting other elements into another crystal's structure, and relaxing or resizing it with learned potentials"}, "values": {"mean_charges_e": {"Ca": 1.71, "S": 4.03, "O": -1.4}, "charges_of_unlike_sites_e": {"O1": -1.42, "O2": -1.41, "O3": -1.41, "O4": -1.42, "O5": -1.28, "O6": -1.42, "O7": -1.41}, "mean_basin_volumes_Å3": {"Ca": 12.3, "S": 3.8, "O": 17.8}}, "ground_state": {"method": "r²SCAN", "program": "our DFT code", "energy_above_hull_meV_per_atom": 0, "magnetic_order": "none"}, "notes_on_the_results": {"notes": ["The basins leave out 14% of the cell, where the density is under 0.001 electrons per bohr³."]}, "run_times": {"this_property": ["Our DFT code, r²SCAN single point with Bader charges (20 atoms, 120 k-points): 16 s on 16 vCPUs (AMD EPYC)."]}}